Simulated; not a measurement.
{"formula": "Cu2MgSn3S8", "space_group": "R-3m", "property": "infrared spectrum", "method": {"name": "r²SCAN, from the harmonic vibrations at Γ and the Born charges", "program": "dft", "known_error": "In our tests of r²SCAN on 200 measured infrared and Raman lines of 41 crystals, half of the frequencies were within 1.6% and nine in ten within 7%, soft ones worst, but no intensity was compared with a measurement."}, "notes": ["By symmetry, the optical modes are 4A1g + 5Eg, seen in Raman spectra alone; 6A2u + 8Eu, seen in infrared spectra alone; and 2A1u + A2g, seen in neither.", "Only a few kinds of bond are examined in naming a mode's motion, so it may also stretch others.", "The lines are at their harmonic, transverse frequencies. Stability away from Γ wasn't calculated. Intensities are areas, averaged over directions and for a mole of the formula as it's written. A relative one has the largest as 100, and is null where symmetry forbids the line. Brackets give the direction of the field that is absorbed. Only the main shares of the kinetic energy are given.", "The values leave out spin–orbit coupling.", "The remaining notes are on the crystal's structure and ground state.", "r²SCAN puts Cu's and Ag's filled d levels too high, so such a compound's gap is typically 0.6 to 1.1 eV too narrow, and can close."], "caution": "The crystal's structure or ground state is in some doubt; see the notes after the results.", "values": {"infrared_active_lines": 14, "strongest_line_cm-1": 227, "its_intensity_km_per_mol": 1532, "total_intensity_km_per_mol": 4500, "highest_polar_longitudinal_frequency_cm-1": 364, "lines": [{"frequency_cm-1": 59, "symmetry": "A2u (∥ c)", "relative_intensity": 2, "raman_active": false, "kinetic_energy": "Cu 81%"}, {"frequency_cm-1": 63, "symmetry": "A1g", "relative_intensity": null, "raman_active": true, "kinetic_energy": "Cu 100%"}, {"frequency_cm-1": 68, "symmetry": "A1u", "relative_intensity": null, "raman_active": false, "kinetic_energy": "Sn 86%"}, {"frequency_cm-1": 72, "symmetry": "Eu (⊥ c)", "relative_intensity": 0, "raman_active": false, "kinetic_energy": "Sn 80%, S 16%"}, {"frequency_cm-1": 96, "symmetry": "Eu (⊥ c)", "relative_intensity": 7, "raman_active": false, "kinetic_energy": "Cu 44%, Sn 43%"}, {"frequency_cm-1": 113, "symmetry": "Eg", "relative_intensity": null, "raman_active": true, "kinetic_energy": "Cu 87%", "motion": "shifts CuS₄ groups"}, {"frequency_cm-1": 126, "symmetry": "Eu (⊥ c)", "relative_intensity": 0, "raman_active": false, "kinetic_energy": "Sn 56%, S 21%, Mg 20%"}, {"frequency_cm-1": 168, "symmetry": "A2u (∥ c)", "relative_intensity": 1, "raman_active": false, "kinetic_energy": "Sn 57%, S 32%"}, {"frequency_cm-1": 200, "symmetry": "Eu (⊥ c)", "relative_intensity": 33, "raman_active": false, "kinetic_energy": "Cu 33%, S 27%, Sn 25%"}, {"frequency_cm-1": 203, "symmetry": "Eg", "relative_intensity": null, "raman_active": true, "kinetic_energy": "S 98%", "motion": "turns CuS₄ groups"}, {"frequency_cm-1": 203, "symmetry": "A2g", "relative_intensity": null, "raman_active": false, "kinetic_energy": "S 100%", "motion": "turns CuS₄ groups"}, {"frequency_cm-1": 215, "symmetry": "Eg", "relative_intensity": null, "raman_active": true, "kinetic_energy": "S 98%", "motion": "bends CuS₄ groups"}, {"frequency_cm-1": 227, "symmetry": "Eu (⊥ c)", "relative_intensity": 100, "raman_active": false, "kinetic_energy": "S 75%, Sn 20%", "motion": "stretches Sn–S"}, {"frequency_cm-1": 241, "symmetry": "A1g", "relative_intensity": null, "raman_active": true, "kinetic_energy": "S 100%", "motion": "shifts CuS₄ groups"}, {"frequency_cm-1": 242, "symmetry": "A2u (∥ c)", "relative_intensity": 5, "raman_active": false, "kinetic_energy": "Sn 50%, S 42%"}, {"frequency_cm-1": 257, "symmetry": "A1u", "relative_intensity": null, "raman_active": false, "kinetic_energy": "S 86%", "motion": "turns CuS₄ groups"}, {"frequency_cm-1": 268, "symmetry": "Eu (⊥ c)", "relative_intensity": 37, "raman_active": false, "kinetic_energy": "S 69%, Mg 21%", "motion": "stretches Sn–S"}, {"frequency_cm-1": 271, "symmetry": "Eg", "relative_intensity": null, "raman_active": true, "kinetic_energy": "S 93%", "motion": "stretches Sn–S"}, {"frequency_cm-1": 286, "symmetry": "A2u (∥ c)", "relative_intensity": 71, "raman_active": false, "kinetic_energy": "S 48%, Mg 27%, Sn 25%", "motion": "stretches Sn–S and Mg–S"}, {"frequency_cm-1": 293, "symmetry": "A1g", "relative_intensity": null, "raman_active": true, "kinetic_energy": "S 100%", "motion": "bends CuS₄ groups"}, {"frequency_cm-1": 298, "symmetry": "Eu (⊥ c)", "relative_intensity": 6, "raman_active": false, "kinetic_energy": "S 86%", "motion": "bends CuS₄ groups"}, {"frequency_cm-1": 306, "symmetry": "A2u (∥ c)", "relative_intensity": 3, "raman_active": false, "kinetic_energy": "S 55%, Mg 36%", "motion": "stretches Sn–S and Mg–S"}, {"frequency_cm-1": 314, "symmetry": "Eg", "relative_intensity": null, "raman_active": true, "kinetic_energy": "S 97%", "motion": "stretches Sn–S"}, {"frequency_cm-1": 345, "symmetry": "Eu (⊥ c)", "relative_intensity": 29, "raman_active": false, "kinetic_energy": "S 61%, Mg 27%", "motion": "stretches Mg–S"}, {"frequency_cm-1": 357, "symmetry": "A1g", "relative_intensity": null, "raman_active": true, "kinetic_energy": "S 100%", "motion": "stretches Cu–S symmetrically"}, {"frequency_cm-1": 364, "symmetry": "A2u (∥ c)", "relative_intensity": 0, "raman_active": false, "kinetic_energy": "S 81%", "motion": "stretches Cu–S symmetrically"}]}, "structure": {"cell": {"a": 7.408, "c": 17.951}, "sites": [["Cu", "6c", 0, 0, 0.388], ["Mg", "3a", 0, 0, 0], ["Sn", "9d", 0.5, 0, 0.5], ["S", "6c", 0, 0, 0.2509], ["S", "18h", 0.1606, 0.8394, 0.0849]], "relaxed_in": "r²SCAN", "starting_structure": "a guess, made by putting other elements into another crystal's structure, and relaxing or resizing it with learned potentials"}, "ground_state": {"method": "r²SCAN", "program": "dft", "energy_above_hull_meV_per_atom": 0, "magnetic_order": "none"}, "notes_on_the_results": {"notes": ["The Born charges, as means over directions and each element's atoms, are 0.50 for Cu, 2.15 for Mg, 3.95 for Sn and −1.88 for S. A line's dipole needn't follow from the mean Born charges, since their principal values run from 0.30 to 0.90 for Cu, from 1.74 to 2.97 for Mg, from 2.82 to 5.08 for Sn and from −2.37 to −1.43 for S.", "The remaining notes are on the crystal's structure and ground state.", "The crystal's relaxation moved far from the starting structure."]}, "run_times": {"this_property": ["r²SCAN DFPT Γ-point phonons, permittivity and Born charges with their ground state (14 atoms, 108 k-points, 6×6×6 k-mesh for the density and further k-points of its own for the field's response): 1.8 min on 16 vCPUs (Intel Xeon)."]}}